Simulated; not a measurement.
{"material": "Fm-3m Cu(100) on P-42m AgIn₅Se₈(001)", "family": "metals on semiconductors and insulators", "design": {"substrate": "AgIn5Se8", "film": "Cu", "fit": 1}, "method": "One abrupt interface between two stoichiometric slabs in vacuum, at 0 K, with the film strained to the substrate. Indices are on the axes of each space group's standard setting. Each crystal was relaxed beforehand in r²SCAN+rVV10 in VASP. The learned potential PET-MAD ranked its faces and endings, and with D3 chose the arrangement, and but for magnetic metals and some other magnets set the film's thinning and inner displacements and each slab's far face, which DFT holds as they are. r²SCAN+rVV10 in our DFT code (PAW, 480 eV, dipole correction) relaxed up to 6 Å on each side of the interface, and the same atoms of each slab alone, for up to three pairs of endings. The values are those of the pair with the highest work of separation less the cost of its two cuts, which is the potential's less what the bare slabs gain in DFT. Band edges are those of the unstrained bulk crystals in HSE06, plus any spin–orbit shift from r²SCAN in VASP, lined up by the atoms' potentials in each slab's middle, and followed to the interface along any field there.", "check_against_measurements": {"summary": "The barriers were compared with published measurements on 249 pairs, whatever face was measured and with a pair's two barriers related by its measured gap, and were 0.45 eV off for electrons and 0.53 for holes (root mean square), with the largest misses on wide gaps. Their differences between two substrates under one metal beat predicting none, though for electrons only narrowly without the gaps of over 5 eV, but those between two metals on one substrate didn't: they were 0.44 eV off against 0.38, though 70% of those measured at 0.2 eV or more had the right sign. The works were compared with those of 62 pairs, mostly from liquid drops on ceramics or glass and then raised by 28% (the median by which the solid metals' calculated surface energies exceed their liquids' measured surface tensions), and were 0.76 J/m² too high on average, most of all on nitrides, SiC and diamond, and their differences were worse than predicting none (1.04 against 0.54 J/m²). The dipole is unchecked. Where two metals' barriers were calculated to differ by 0.65 eV or more, the measured difference was typically a third of that, so a ranking of metals is the calculation's, and may not hold in real contacts. The 25 electron barriers that were calculated at 0.6 eV or less, with 1.5 eV or more for holes, were 0.5 eV too low on average. About a fifth of the library was added after this comparison: most of its magnets, ordered alloys and semimetals, every crystal of over 24 atoms, and those with Pr, Nd or a noble gas. Eleven electron barriers with those metals, seven of them Cr's, were then 0.77 eV off, or 0.43 without Cr on BN, which was 2.2 eV too low. Three more were stopped unfinished.", "properties": {"electron barrier": {"bar": "missed, with an error in a change of substrate of 0.63 eV, against a bar of 0.40 and 1.31 for predicting no change", "least_change_taken_as_resolved": "0.65 eV"}, "hole barrier": {"bar": "missed, with an error in a change of substrate of 0.80 eV, against a bar of 0.40 and 1.71 for predicting no change", "least_change_taken_as_resolved": "0.8 eV"}}, "failed": {"a barrier's change between two metals on one substrate": "an error of 0.44 eV, against a bar of 0.40 and 0.38 for predicting no change", "work of separation": "an error in a change of 1.04 J/m², against a bar of 0.45 and 0.54 for predicting no change"}}, "warnings": ["Nothing tests how far the two crystals would react in time, or whether this interface could be grown. Other faces, endings or oxygen contents can give very different values."], "caution": "Some of these results are doubtful; see the notes after them.", "substrate": {"formula": "AgIn5Se8", "space_group": "P-42m", "lattice_lengths_A": [5.809, 5.809, 11.733], "face": "(001)", "cells_in_the_ending": 2, "outer_planes_before_relaxing": "Ag, Se₄ at 1.4 Å, In₄ at 2.9 Å", "on_the_relaxed_bare_face": "each element's outermost atom lies at a depth of 0.0 Å for Ag, 0.1 Å for Se and 1.7 Å for In", "hse06_gap_eV": 1.18, "r2scan_rvv10_gap_without_spin_orbit_coupling_eV": 0.64, "spin_orbit_coupling_included": true, "bare_ionisation_energy_eV": 6.03, "bare_electron_affinity_eV": 4.85}, "film": {"formula": "Cu", "space_group": "Fm-3m", "lattice_lengths_A": [3.569, 3.569, 3.569], "face": "(100)", "cells_in_the_ending": 1, "outer_planes_before_relaxing": "Cu, Cu at 1.8 Å", "note": "The lattice lengths are the unstrained crystal's, and the bare levels the strained film's.", "bare_work_function_eV": 4.57}, "fit": "10 cells of Cu(100) on 2 of AgIn₅Se₈(001), with [01-3] along [010], in 67.5 Å² and 126 atoms; the film is strained by +2.9% and +2.9% in the plane and −4.4% along its normal", "values": {"electron_barrier_eV": 0.24, "hole_barrier_eV": 0.94, "work_of_separation_J_per_m2": 1.22, "shortest_distance_across_A": 2.35, "interface_dipole_eV": -0.52}, "standard_errors": {}, "definitions": {"electron_barrier_eV": "The substrate's conduction edge less the Fermi level.", "hole_barrier_eV": "The Fermi level less the substrate's valence edge.", "work_of_separation_J_per_m2": "The energy to part the interface into two relaxed slabs, with the film still strained.", "shortest_distance_across_A": "The shortest distance between an atom of the substrate and one of the film.", "interface_dipole_eV": "How far joining raises the film's levels against the substrate's, from where a common vacuum level puts them."}, "search": ["the learned potential PET-MAD, with D3's dispersion, relaxed 32 placings, and has a work of separation of 1.35 J/m² for this one", "AgIn₅Se₈(001) is made neutral by a partly filled outer plane, and ends, before relaxing and in 2 cells of its face, in Ag, Se₄ at 1.4 Å, In₄ at 2.9 Å"], "other_endings": [], "bonding": "shortest distance across 2.35 Å (Cu–Se, the film's atom first); contacts within 1.17 times their covalent radii and 0.7 Å of both atoms' shortest: Cu–Se 14.8 per nm² at 2.35–2.71 Å, Cu–Ag 5.9 per nm² at 2.57–2.80 Å", "structure": {"cell_A": [[0.0, 5.809, 0.0], [-11.618, 0.0, 0.0], [0.0, 0.0, 48.0]], "symbols": "Ag Se Se Se Se In In In In Se Se Se Se In In Se Se Se Se In In In In Se Se Se Se Ag Ag Se Se Se Se In In In In Se Se Se Se In In Se Se Se Se In In In In Se Se Se Se Ag Cu Cu Cu Cu Cu Cu Cu Cu Cu Cu Cu Cu Cu Cu Cu Cu Cu Cu Cu Cu Cu Cu Cu Cu Cu Cu Cu Cu Cu Cu Cu Cu Cu Cu Cu Cu Cu Cu Cu Cu Cu Cu Cu Cu Cu Cu Cu Cu Cu Cu Cu Cu Cu Cu Cu Cu Cu Cu Cu Cu Cu Cu Cu Cu Cu Cu Cu Cu Cu Cu", "substrate_atoms": 56, "positions_from_the_learned_potential_A": [[-0.0, 0.0, 7.39], [-1.73, 1.73, 7.59], [-4.37, 4.37, 7.52], [-7.25, 1.46, 7.53], [-9.89, 4.08, 7.58], [-11.62, 2.91, 9.13], [-3.01, 5.8, 9.08], [-5.81, 2.91, 9.03], [-8.6, 0.02, 9.08], [-1.34, 4.53, 10.76], [-4.52, 1.35, 10.78], [-7.1, 4.46, 10.78], [-10.28, 1.29, 10.76], [-2.9, 2.9, 12.09], [-8.71, 2.9, 12.09], [-1.31, 1.31, 13.4], [-4.5, 4.5, 13.4], [-7.11, 1.31, 13.4], [-10.31, 4.5, 13.4], [-2.9, 0.0, 15.08], [0.0, 2.9, 15.08], [-8.71, 0.0, 15.08], [-5.81, 2.9, 15.08], [-1.6, 4.21, 16.6], [-4.21, 1.6, 16.6], [-7.41, 4.21, 16.6], [-10.02, 1.6, 16.6], [0.0, 0.0, 17.96], [-5.81, 0.0, 17.96], [-1.6, 1.6, 19.32], [-4.21, 4.21, 19.32], [-7.41, 1.6, 19.32], [-10.02, 4.21, 19.32], [0.0, 2.9, 20.84], [-2.9, 0.0, 20.84], [-5.81, 2.9, 20.84], [-8.71, 0.0, 20.84], [-1.31, 4.5, 22.52], [-4.5, 1.31, 22.52], [-7.11, 4.5, 22.52], [-10.31, 1.31, 22.52], [-2.9, 2.9, 23.83], [-8.71, 2.9, 23.83], [-1.29, 1.3, 25.17], [-4.41, 4.52, 25.16], [-7.15, 1.41, 25.21], [-10.24, 4.43, 25.35], [-2.8, 5.76, 26.84], [-11.58, 2.82, 26.89], [-8.5, 5.68, 27.04], [-6.0, 3.14, 26.87], [-1.83, 3.87, 28.38], [-4.43, 1.28, 28.36], [-7.72, 2.65, 29.11], [-10.69, 0.92, 28.41], [-6.4, 5.25, 28.62], [-3.67, 2.21, 40.61], [-4.25, 3.95, 38.97], [-3.67, 2.21, 37.26], [-4.25, 3.95, 35.59], [-3.66, 2.22, 33.93], [-4.23, 3.95, 32.2], [-3.61, 2.23, 30.47], [-6.0, 3.37, 40.61], [-6.58, 5.11, 38.97], [-5.99, 3.37, 37.26], [-6.57, 5.11, 35.59], [-6.0, 3.37, 33.9], [-6.56, 5.11, 32.23], [-5.93, 3.41, 30.57], [-4.83, 5.69, 40.61], [-5.42, 1.63, 38.97], [-4.83, 5.69, 37.26], [-5.41, 1.63, 35.59], [-4.82, 5.69, 33.91], [-5.37, 1.65, 32.25], [-4.76, 5.72, 30.56], [-9.48, 2.21, 40.61], [-10.06, 3.95, 38.97], [-9.48, 2.21, 37.26], [-10.06, 3.95, 35.59], [-9.49, 2.2, 33.91], [-10.1, 3.91, 32.19], [-9.68, 2.17, 30.41], [-8.32, 4.53, 40.61], [-8.9, 0.46, 38.97], [-8.32, 4.53, 37.26], [-8.9, 0.47, 35.59], [-8.33, 4.53, 33.9], [-8.93, 0.44, 32.23], [-8.35, 4.55, 30.52], [-7.16, 1.04, 40.61], [-7.74, 2.79, 38.97], [-7.16, 1.05, 37.26], [-7.74, 2.79, 35.59], [-7.16, 1.04, 33.9], [-7.78, 2.78, 32.24], [-7.15, 0.98, 30.64], [-0.19, 3.37, 40.61], [-0.77, 5.11, 38.97], [-0.19, 3.37, 37.26], [-0.77, 5.11, 35.59], [-0.19, 3.37, 33.93], [-0.77, 5.11, 32.26], [-0.27, 3.41, 30.48], [-10.64, 5.69, 40.61], [-11.22, 1.63, 38.97], [-10.64, 5.69, 37.26], [-11.22, 1.63, 35.59], [-10.65, 5.69, 33.91], [-11.25, 1.65, 32.23], [-10.67, 5.64, 30.57], [-2.51, 4.53, 40.61], [-3.09, 0.46, 38.97], [-2.51, 4.53, 37.26], [-3.09, 0.47, 35.59], [-2.51, 4.53, 33.92], [-3.06, 0.49, 32.23], [-2.5, 4.58, 30.57], [-1.35, 1.04, 40.61], [-1.93, 2.79, 38.97], [-1.35, 1.05, 37.26], [-1.93, 2.79, 35.59], [-1.34, 1.05, 33.94], [-1.94, 2.78, 32.23], [-1.31, 1.04, 30.55]], "relaxed_positions_A": [[-0.0, 0.0, 7.39], [-1.73, 1.73, 7.59], [-4.37, 4.37, 7.52], [-7.25, 1.46, 7.53], [-9.89, 4.08, 7.58], [-11.62, 2.91, 9.13], [-3.01, 5.8, 9.08], [-5.81, 2.91, 9.03], [-8.6, 0.02, 9.08], [-1.34, 4.53, 10.76], [-4.52, 1.35, 10.78], [-7.1, 4.46, 10.78], [-10.28, 1.29, 10.76], [-2.9, 2.9, 12.09], [-8.71, 2.9, 12.09], [-1.31, 1.31, 13.4], [-4.5, 4.5, 13.4], [-7.11, 1.31, 13.4], [-10.31, 4.5, 13.4], [-2.9, 0.0, 15.08], [0.0, 2.9, 15.08], [-8.71, 0.0, 15.08], [-5.81, 2.9, 15.08], [-1.6, 4.21, 16.6], [-4.21, 1.6, 16.6], [-7.41, 4.21, 16.6], [-10.02, 1.6, 16.6], [0.0, 0.0, 17.96], [-5.81, 0.0, 17.96], [-1.6, 1.6, 19.32], [-4.21, 4.21, 19.32], [-7.41, 1.6, 19.32], [-10.02, 4.21, 19.32], [0.0, 2.9, 20.84], [-2.9, 0.0, 20.84], [-5.81, 2.9, 20.84], [-8.71, 0.0, 20.84], [-1.31, 4.5, 22.52], [-4.5, 1.31, 22.52], [-7.11, 4.5, 22.52], [-10.31, 1.31, 22.52], [-2.9, 2.9, 23.83], [-8.71, 2.9, 23.83], [-1.28, 1.3, 25.13], [-4.41, 4.54, 25.11], [-7.15, 1.41, 25.2], [-10.23, 4.45, 25.33], [-2.8, 5.76, 26.81], [-11.59, 2.84, 26.86], [-8.51, 5.71, 27.08], [-5.99, 3.16, 26.86], [-1.84, 3.89, 28.35], [-4.43, 1.27, 28.36], [-7.75, 2.69, 29.12], [-10.7, 0.96, 28.44], [-6.4, 5.24, 28.64], [-3.69, 2.2, 40.66], [-4.27, 3.95, 39.01], [-3.69, 2.2, 37.3], [-4.27, 3.95, 35.63], [-3.68, 2.21, 33.95], [-4.24, 3.95, 32.22], [-3.61, 2.22, 30.48], [-6.02, 3.36, 40.66], [-6.6, 5.11, 39.01], [-6.01, 3.37, 37.3], [-6.59, 5.11, 35.63], [-6.02, 3.37, 33.92], [-6.57, 5.11, 32.23], [-5.93, 3.39, 30.56], [-4.85, 5.69, 40.66], [-5.43, 1.62, 39.01], [-4.85, 5.69, 37.3], [-5.43, 1.62, 35.63], [-4.84, 5.69, 33.93], [-5.4, 1.65, 32.25], [-4.78, 5.72, 30.57], [-9.5, 2.2, 40.66], [-10.08, 3.95, 39.01], [-9.5, 2.2, 37.3], [-10.08, 3.95, 35.63], [-9.5, 2.2, 33.93], [-10.1, 3.91, 32.2], [-9.68, 2.18, 30.43], [-8.34, 4.53, 40.66], [-8.92, 0.46, 39.01], [-8.34, 4.53, 37.3], [-8.92, 0.46, 35.63], [-8.34, 4.52, 33.92], [-8.95, 0.44, 32.23], [-8.37, 4.57, 30.51], [-7.18, 1.04, 40.66], [-7.76, 2.78, 39.01], [-7.18, 1.04, 37.3], [-7.76, 2.79, 35.63], [-7.17, 1.04, 33.92], [-7.8, 2.78, 32.24], [-7.17, 0.99, 30.63], [-0.21, 3.36, 40.66], [-0.79, 5.11, 39.01], [-0.21, 3.37, 37.3], [-0.79, 5.11, 35.63], [-0.21, 3.37, 33.95], [-0.79, 5.1, 32.28], [-0.29, 3.39, 30.52], [-10.66, 5.69, 40.66], [-11.24, 1.62, 39.01], [-10.66, 5.69, 37.3], [-11.24, 1.62, 35.63], [-10.66, 5.68, 33.94], [-11.26, 1.64, 32.25], [-10.71, 5.63, 30.58], [-2.53, 4.53, 40.66], [-3.11, 0.46, 39.01], [-2.53, 4.53, 37.3], [-3.11, 0.46, 35.63], [-2.53, 4.53, 33.94], [-3.08, 0.49, 32.25], [-2.52, 4.57, 30.57], [-1.37, 1.04, 40.66], [-1.95, 2.78, 39.01], [-1.37, 1.04, 37.3], [-1.95, 2.79, 35.63], [-1.36, 1.04, 33.96], [-1.96, 2.78, 32.25], [-1.34, 1.04, 30.57]], "largest_force_eV_per_A": 0.01}, "notes_on_the_results": {"known_limit": "Against measurements of liquid metals on crystals with a gap, this method's works of separation did worse than predicting no change. They are those of ideal, clean faces, and can be many times the measured ones, above all on diamond, SiC and nitrides. ", "warnings": ["AgIn₅Se₈'s bare levels, and so the dipole, are those of its partly filled plane, and may be far from a real surface's. So may the line-up, where the crystals hardly bond.", "The joined cell has rearranged, moving an atom of Se in AgIn₅Se₈ by 1.7 Å, and another search could end elsewhere."]}, "run_times": ["structure search with the learned potential PET-MAD and D3 (126 atoms): 195 s on 16 vCPUs (AMD EPYC).", "r²SCAN+rVV10 potentials and edges of a bulk crystal in our DFT code (14 atoms): 7 s on 16 vCPUs (AMD EPYC).", "HSE06 band edges of a bulk crystal in our DFT code (14 atoms): 17 s on 16 vCPUs (AMD EPYC).", "r²SCAN+rVV10 relaxation of a slab in our DFT code, 3 runs (56 to 126 atoms): 39 to 751 s each on 16 vCPUs (AMD EPYC, Intel Xeon).", "r²SCAN+rVV10 single point of a slab in our DFT code (126 atoms): 341 s on 60 vCPUs (Intel Xeon).", "r²SCAN+rVV10 single point of a slab in our DFT code, 2 runs (56 to 70 atoms): 134 to 248 s each on 16 vCPUs (AMD EPYC, Intel Xeon)."]}